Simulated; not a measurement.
{"material": "amorphous La₄₀Si₃₇Y₁₇Ti₆ oxynitride with 31% N", "family": "silicate, aluminate and oxynitride glasses", "design": {"Al": 0, "Mg": 0, "Sr": 0, "La": 40, "Y": 17, "Sc": 0, "Ta": 0, "Ti": 6, "nitrogen": 31}, "nominal_atomic_percent": {"La": 16.1, "Si": 14.89, "Y": 6.84, "Ti": 2.42, "O": 41.23, "N": 18.52}, "method": "One small cell of this glass, which a learned potential quenched from the melt. r²SCAN in the DFT code relaxed the atoms without spin, in a cell whose volume the potential had set, and HSE06 was run on the result. A gap lies between a cell's highest filled and lowest empty levels at Γ, so tail and defect states count. The formation energy is from the elements' crystals and O₂ and N₂ molecules, with no correction. The quench is many orders of magnitude faster than any real melt's, and the glass has no hydrogen or pores, so a deposited film may be denser or lighter. This composition may crystallise, unmix or lose nitrogen when it is really melted.", "check_against_measurements": "None of these values has been checked against measurements.", "atoms_in_the_cell": {"La": 12, "N": 15, "O": 31, "Si": 12, "Ti": 2, "Y": 5}, "shows_crystalline_order": false, "formation_energy_ev_per_atom": -2.742, "r2scan_gap_ev": 2.709, "hse06_gap_ev": 3.816, "relaxation": {"converged": true, "steps": 6, "energy_change_ev": -0.145, "largest_force_left_ev_per_angstrom": 0.054}, "structure_from_the_learned_potential": {"cubic_cell_side_angstrom": 10.372, "positions_angstrom": {"La": [[5.25, 8.863, 6.041], [5.338, 6.254, 3.118], [1.96, 4.226, 4.076], [0.203, 4.88, 8.167], [8.291, 3.94, 1.48], [5.48, 1.834, 2.872], [6.434, 0.817, 9.762], [2.267, 6.241, 0.874], [7.891, 9.193, 2.91], [1.507, 7.805, 4.793], [2.397, 2.003, 0.042], [4.139, 2.351, 6.815]], "N": [[0.999, 1.966, 8.065], [0.059, 5.931, 4.322], [2.182, 9.441, 0.478], [3.201, 7.617, 6.554], [9.103, 4.148, 6.491], [7.353, 3.666, 3.651], [4.386, 5.2, 7.769], [6.738, 2.793, 6.261], [6.37, 5.55, 5.618], [0.519, 9.79, 6.967], [6.913, 4.74, 8.312], [0.802, 7.689, 2.276], [8.811, 0.942, 6.347], [8.444, 6.698, 2.436], [1.513, 1.665, 5.182]], "O": [[4.411, 2.264, 9.088], [9.736, 9.166, 4.542], [9.854, 2.294, 2.671], [2.13, 6.521, 8.725], [0.304, 5.079, 1.795], [2.0, 9.873, 3.272], [6.057, 0.466, 7.143], [8.17, 8.691, 6.445], [5.021, 0.189, 1.24], [4.259, 7.433, 1.278], [4.018, 0.668, 4.591], [8.253, 2.508, 8.606], [8.675, 10.124, 9.046], [6.035, 8.222, 3.917], [4.416, 9.263, 9.188], [7.324, 8.301, 0.492], [2.752, 2.03, 2.708], [6.283, 7.312, 7.649], [10.212, 10.123, 1.794], [10.139, 1.828, 0.103], [4.755, 3.601, 4.566], [3.146, 4.143, 0.464], [2.002, 5.057, 6.493], [6.493, 5.688, 0.955], [7.953, 0.91, 1.531], [2.95, 0.337, 7.187], [9.735, 6.794, 7.412], [3.04, 6.024, 3.381], [6.907, 0.618, 4.533], [8.815, 6.26, 10.109], [6.265, 2.863, 0.766]], "Si": [[7.121, 1.102, 6.086], [1.228, 9.254, 1.883], [7.788, 3.619, 7.444], [10.124, 6.376, 2.692], [9.562, 1.201, 1.489], [5.945, 5.737, 7.311], [1.438, 0.896, 6.747], [9.415, 9.699, 6.063], [3.023, 6.089, 7.317], [7.75, 6.776, 0.863], [6.337, 3.96, 4.986], [2.534, 0.959, 3.953]], "Ti": [[4.088, 9.117, 0.567], [9.615, 1.198, 8.42]], "Y": [[5.198, 4.297, 9.854], [9.2, 2.638, 4.788], [8.642, 6.316, 5.595], [8.244, 7.944, 8.609], [2.339, 8.859, 8.311]]}}, "structure_relaxed_by_dft": {"cubic_cell_side_angstrom": 10.372, "positions_angstrom": {"La": [[5.291, 8.857, 6.049], [5.353, 6.258, 3.101], [1.896, 4.221, 4.051], [0.175, 4.909, 8.167], [8.254, 3.918, 1.475], [5.451, 1.827, 2.899], [6.43, 0.827, 9.776], [2.228, 6.263, 0.851], [7.894, 9.213, 2.899], [1.527, 7.793, 4.771], [2.389, 2.014, 0.016], [4.124, 2.388, 6.811]], "N": [[0.979, 1.961, 8.049], [0.083, 5.971, 4.312], [2.233, 9.425, 0.484], [3.225, 7.631, 6.561], [9.096, 4.162, 6.473], [7.303, 3.679, 3.624], [4.371, 5.178, 7.743], [6.761, 2.802, 6.227], [6.352, 5.556, 5.599], [0.493, 9.794, 6.984], [6.914, 4.745, 8.303], [0.795, 7.699, 2.267], [8.796, 0.942, 6.38], [8.435, 6.689, 2.457], [1.564, 1.653, 5.199]], "O": [[4.437, 2.267, 9.087], [9.703, 9.203, 4.546], [9.88, 2.314, 2.712], [2.127, 6.516, 8.723], [0.305, 5.091, 1.809], [2.022, 9.864, 3.273], [6.053, 0.476, 7.167], [8.141, 8.7, 6.457], [5.118, 0.11, 1.293], [4.26, 7.377, 1.227], [4.033, 0.62, 4.585], [8.255, 2.493, 8.577], [8.668, 10.122, 9.069], [6.034, 8.218, 3.918], [4.462, 9.248, 9.228], [7.309, 8.289, 0.511], [2.771, 2.01, 2.717], [6.268, 7.296, 7.653], [10.249, 10.154, 1.788], [10.159, 1.883, 0.128], [4.737, 3.571, 4.579], [3.11, 4.125, 0.419], [1.993, 5.08, 6.473], [6.529, 5.669, 0.933], [7.999, 0.955, 1.53], [2.95, 0.333, 7.21], [9.713, 6.801, 7.404], [3.035, 5.971, 3.376], [6.92, 0.624, 4.552], [8.839, 6.276, 10.104], [6.226, 2.849, 0.776]], "Si": [[7.11, 1.105, 6.106], [1.251, 9.261, 1.883], [7.776, 3.625, 7.438], [10.115, 6.394, 2.689], [9.604, 1.238, 1.51], [5.928, 5.723, 7.297], [1.438, 0.886, 6.756], [9.39, 9.7, 6.074], [3.016, 6.096, 7.313], [7.778, 6.777, 0.868], [6.31, 3.975, 4.971], [2.556, 0.944, 3.961]], "Ti": [[4.136, 9.087, 0.593], [9.609, 1.174, 8.391]], "Y": [[5.173, 4.312, 9.857], [9.132, 2.64, 4.786], [8.629, 6.306, 5.58], [8.214, 7.947, 8.601], [2.367, 8.858, 8.318]]}}, "run_times": ["a learned potential's quench at 7 K/ps in LAMMPS, 4 melts to a run, 4 runs (400 atoms): 3,181 to 3,500 s each on 4 vCPUs (AMD EPYC).", "a learned potential's quench of 6 small cells in LAMMPS (82 atoms): 276 s on 4 vCPUs (AMD EPYC).", "r²SCAN relaxation, 6 runs (77 to 82 atoms): 40 to 216 s each on 16 vCPUs (AMD EPYC).", "r²SCAN single point, 6 runs (77 to 82 atoms): 9 to 20 s each on 16 vCPUs (AMD EPYC, Intel Xeon).", "HSE06 single point, 6 runs (77 to 82 atoms): 18 to 36 s each on 16 vCPUs (AMD EPYC, Intel Xeon)."]}